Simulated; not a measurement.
{"material": "P-3m1 CaZn₂P₂(0001) on P-3m1 HfS₂(0001)", "family": "junctions of semiconductors and insulators", "design": {"substrate": "HfS2", "film": "CaZn2P2", "fit": 1}, "method": "One abrupt interface between two stoichiometric slabs in vacuum, at 0 K, with the film strained to the substrate. Indices are on the axes of each space group's standard setting. Each crystal was relaxed beforehand in r²SCAN+rVV10 in VASP. The learned potential PET-MAD ranked its faces and endings, and with D3 chose the arrangement, and but for magnetic metals and some other magnets set the film's thinning and inner displacements and each slab's far face, which DFT holds as they are. r²SCAN+rVV10 in our DFT code (PAW, 480 eV, dipole correction) relaxed up to 6 Å on each side of the interface, and the same atoms of each slab alone, for up to three pairs of endings. The values are those of the pair with the highest work of separation less the cost of its two cuts, which is the potential's less what the bare slabs gain in DFT. Band edges are those of the unstrained bulk crystals in HSE06, plus any spin–orbit shift from r²SCAN in VASP, lined up by the atoms' potentials in each slab's middle, and followed to the interface along any field there.", "check_against_measurements": {"summary": "The valence offsets were compared with published measurements on 103 pairs, whatever face was measured, and the conduction offsets on 40, many of them derived from measured gaps. They were 0.91 and 0.93 eV off (root mean square). Half of the valence offsets were within 0.38 eV, but 19 missed by over 1 eV, and the worst by 3.9 eV. Sorted afterwards, those with a face that is said to be made neutral by a partly filled plane, or with a warning of a field, did no better than predicting no change, and those with a gap of over 6 eV were about 1.2 eV off. The work and the dipole are unchecked. About a fifth of the library was added after this comparison: most of its magnets, ordered alloys and semimetals, every crystal of over 24 atoms, and those with Pr, Nd or a noble gas.", "properties": {"valence offset": {"bar": "missed, with a mean error in a change of 0.92 eV, against a bar of 0.35 and 1.76 for predicting no change", "least_change_taken_as_resolved": "0.95 eV"}, "conduction offset": {"bar": "missed, with a mean error in a change of 0.70 eV, against a bar of 0.35 and 1.42 for predicting no change", "least_change_taken_as_resolved": "0.95 eV"}}}, "warnings": ["Nothing tests how far the two crystals would react in time, or whether this interface could be grown. Other faces, endings or oxygen contents can give very different values."], "caution": "Some of these results are doubtful; see the notes after them.", "substrate": {"formula": "HfS2", "space_group": "P-3m1", "lattice_lengths_A": [3.63, 3.63, 5.885], "face": "(0001)", "cells_in_the_ending": 1, "outer_planes_before_relaxing": "S, Hf at 1.4 Å, S at 2.9 Å", "on_the_relaxed_bare_face": "each element's outermost atom lies at a depth of 0.0 Å for S and 1.4 Å for Hf", "hse06_gap_eV": 1.85, "r2scan_rvv10_gap_without_spin_orbit_coupling_eV": 1.33, "spin_orbit_coupling_included": true, "bare_ionisation_energy_eV": 6.81, "bare_electron_affinity_eV": 4.96}, "film": {"formula": "CaZn2P2", "space_group": "P-3m1", "lattice_lengths_A": [4.004, 4.004, 6.79], "face": "(0001)", "cells_in_the_ending": 1, "outer_planes_before_relaxing": "Zn, P at 0.7 Å, Ca at 2.5 Å", "on_the_relaxed_bare_face": "each element's outermost atom lies at a depth of 0.0 Å for Zn, 0.3 Å for P and 2.2 Å for Ca", "note": "The lattice lengths are the unstrained crystal's, and the bare levels the strained film's.", "hse06_gap_eV": 1.5, "r2scan_rvv10_gap_without_spin_orbit_coupling_eV": 1.08, "spin_orbit_coupling_included": true, "bare_ionisation_energy_eV": 5.03, "bare_electron_affinity_eV": 3.53}, "fit": "3 cells of CaZn₂P₂(0001) on 4 of HfS₂(0001), with [01-10] along [11-20], in 45.6 Å² and 108 atoms; the film is strained by +4.7% and +4.7% in the plane and −2.5% along its normal", "values": {"valence_offset_eV": 1.51, "conduction_offset_eV": 1.16, "work_of_separation_J_per_m2": 0.34, "shortest_distance_across_A": 2.72, "interface_dipole_eV": -0.27, "alignment": "staggered (type II), with the lower conduction edge in HfS₂ and the higher valence edge in CaZn₂P₂"}, "standard_errors": {"valence_offset_eV": 0.2, "conduction_offset_eV": 0.2, "interface_dipole_eV": 0.2}, "definitions": {"valence_offset_eV": "The film's valence edge less the substrate's.", "conduction_offset_eV": "The film's conduction edge less the substrate's.", "work_of_separation_J_per_m2": "The energy to part the interface into two relaxed slabs, with the film still strained.", "shortest_distance_across_A": "The shortest distance between an atom of the substrate and one of the film.", "interface_dipole_eV": "How far joining raises the film's levels against the substrate's, from where a common vacuum level puts them.", "standard_errors": "Rough allowances for tied endings, a field in a slab, charge in r²SCAN's bands or a semimetal's gap on the k-mesh. They aren't statistical, and leave out the method's own error."}, "search": ["the learned potential PET-MAD, with D3's dispersion, relaxed 32 placings, and has a work of separation of 0.50 J/m² for this one", "HfS₂ ends, before relaxing and in one cell of its face, in S, Hf at 1.4 Å, S at 2.9 Å", "CaZn₂P₂ ends, before relaxing and in one cell of its face, in Zn, P at 0.7 Å, Ca at 2.5 Å"], "other_endings": [], "bonding": "shortest distance across 2.72 Å (Zn–S, the film's atom first); contacts within 1.17 times their covalent radii and 0.7 Å of both atoms' shortest: none", "structure": {"cell_A": [[7.26, 0.0, 0.0], [-3.63, 6.287, 0.0], [0.0, 0.0, 61.44]], "symbols": "S Hf S S Hf S S Hf S S Hf S S Hf S S Hf S S Hf S S Hf S S Hf S S Hf S S Hf S S Hf S S Hf S S Hf S S Hf S S Hf S Zn P Ca P Zn Zn P Ca P Zn Zn P Ca P Zn Zn P Ca P Zn Zn P Ca P Zn Zn P Ca P Zn Zn P Ca P Zn Zn P Ca P Zn Zn P Ca P Zn Zn P Ca P Zn Zn P Ca P Zn Zn P Ca P Zn", "substrate_atoms": 48, "positions_from_the_learned_potential_A": [[1.81, 1.04, 6.97], [3.62, 6.27, 8.4], [-0.0, 2.09, 9.84], [1.81, 1.05, 12.85], [0.0, 0.0, 14.28], [-0.0, 2.1, 15.72], [1.81, 1.05, 18.73], [0.0, 0.0, 20.17], [-0.0, 2.1, 21.61], [1.84, 1.03, 24.58], [-3.61, 6.28, 26.0], [-0.01, 2.08, 27.46], [-0.0, 4.18, 6.97], [5.44, 3.13, 8.4], [-1.82, 5.23, 9.84], [-0.0, 4.19, 12.85], [5.44, 3.14, 14.28], [-1.81, 5.24, 15.72], [-0.0, 4.19, 18.73], [5.44, 3.14, 20.17], [-1.81, 5.24, 21.61], [0.03, 4.18, 24.59], [-1.8, 3.13, 26.0], [-1.79, 5.24, 27.44], [5.44, 1.04, 6.97], [-0.01, 6.27, 8.4], [3.63, 2.09, 9.84], [5.44, 1.05, 12.85], [3.63, 0.0, 14.28], [3.63, 2.1, 15.72], [5.44, 1.05, 18.73], [3.63, 0.0, 20.17], [3.63, 2.1, 21.61], [5.46, 1.02, 24.58], [0.02, 6.28, 26.02], [3.64, 2.08, 27.46], [3.63, 4.18, 6.97], [1.81, 3.13, 8.4], [1.81, 5.23, 9.84], [3.63, 4.19, 12.85], [1.81, 3.14, 14.28], [1.81, 5.24, 15.72], [3.63, 4.19, 18.73], [1.81, 3.14, 20.17], [1.81, 5.24, 21.61], [3.63, 4.18, 24.58], [1.83, 3.12, 26.01], [1.86, 5.21, 27.51], [1.03, 2.79, 54.47], [2.24, 0.69, 54.17], [3.45, 2.79, 52.31], [1.03, 2.79, 50.59], [2.24, 0.69, 49.93], [1.03, 2.79, 48.12], [2.24, 0.69, 47.46], [3.45, 2.79, 45.71], [1.03, 2.79, 43.97], [2.24, 0.69, 43.31], [1.03, 2.79, 41.5], [2.24, 0.69, 40.84], [3.45, 2.79, 39.1], [1.03, 2.79, 37.35], [2.24, 0.69, 36.69], [1.03, 2.79, 34.88], [2.24, 0.69, 34.24], [3.44, 2.81, 32.46], [1.04, 2.8, 30.72], [2.24, 0.7, 30.31], [-2.6, 4.88, 54.47], [-1.39, 2.78, 54.17], [-0.18, 4.89, 52.31], [-2.6, 4.88, 50.59], [-1.39, 2.79, 49.93], [-2.6, 4.88, 48.12], [-1.39, 2.79, 47.46], [-0.18, 4.88, 45.71], [-2.6, 4.88, 43.97], [-1.39, 2.79, 43.31], [-2.6, 4.88, 41.5], [-1.39, 2.79, 40.84], [-0.18, 4.88, 39.1], [-2.6, 4.88, 37.35], [-1.39, 2.79, 36.69], [-2.6, 4.88, 34.88], [-1.39, 2.79, 34.24], [-0.17, 4.88, 32.46], [-2.61, 4.88, 30.71], [-1.38, 2.77, 30.29], [4.66, 0.69, 54.47], [2.24, 4.88, 54.17], [-0.18, 0.69, 52.31], [4.66, 0.69, 50.59], [2.24, 4.88, 49.93], [4.66, 0.69, 48.12], [2.24, 4.89, 47.46], [-0.18, 0.69, 45.71], [4.66, 0.69, 43.97], [2.24, 4.88, 43.31], [4.66, 0.69, 41.5], [2.24, 4.89, 40.84], [-0.18, 0.69, 39.1], [4.66, 0.69, 37.35], [2.24, 4.88, 36.69], [4.66, 0.69, 34.88], [2.24, 4.88, 34.25], [-0.19, 0.68, 32.46], [4.66, 0.7, 30.73], [2.22, 4.9, 30.09]], "relaxed_positions_A": [[1.81, 1.04, 6.97], [3.62, 6.27, 8.4], [-0.0, 2.09, 9.84], [1.81, 1.05, 12.85], [0.0, 0.0, 14.28], [0.0, 2.1, 15.72], [1.81, 1.05, 18.73], [0.0, 0.0, 20.17], [0.0, 2.1, 21.61], [1.84, 1.03, 24.58], [-3.6, 6.27, 26.01], [0.0, 2.08, 27.44], [-0.0, 4.18, 6.97], [5.44, 3.13, 8.4], [-1.82, 5.23, 9.84], [0.0, 4.19, 12.85], [5.44, 3.14, 14.28], [-1.81, 5.24, 15.72], [0.0, 4.19, 18.73], [5.44, 3.14, 20.17], [-1.81, 5.24, 21.61], [0.04, 4.18, 24.58], [-1.79, 3.12, 25.98], [-1.79, 5.22, 27.44], [5.44, 1.04, 6.97], [-0.01, 6.27, 8.4], [3.63, 2.09, 9.84], [5.44, 1.05, 12.85], [3.63, 0.0, 14.28], [3.63, 2.1, 15.72], [5.44, 1.05, 18.73], [3.63, 0.0, 20.17], [3.63, 2.1, 21.61], [5.46, 1.01, 24.58], [0.02, 6.27, 26.02], [3.66, 2.09, 27.46], [3.63, 4.18, 6.97], [1.81, 3.13, 8.4], [1.81, 5.23, 9.84], [3.63, 4.19, 12.85], [1.81, 3.14, 14.28], [1.81, 5.24, 15.72], [3.63, 4.19, 18.73], [1.81, 3.14, 20.17], [1.81, 5.24, 21.61], [3.64, 4.18, 24.57], [1.84, 3.11, 26.01], [1.85, 5.21, 27.5], [1.01, 2.8, 54.52], [2.22, 0.7, 54.21], [3.44, 2.8, 52.35], [1.02, 2.8, 50.63], [2.23, 0.7, 49.97], [1.02, 2.8, 48.16], [2.23, 0.7, 47.5], [3.44, 2.8, 45.76], [1.02, 2.8, 44.02], [2.23, 0.7, 43.35], [1.02, 2.8, 41.54], [2.23, 0.7, 40.88], [3.44, 2.8, 39.14], [1.02, 2.8, 37.4], [2.23, 0.7, 36.74], [1.02, 2.8, 34.92], [2.22, 0.7, 34.26], [3.43, 2.82, 32.53], [1.02, 2.8, 30.73], [2.23, 0.71, 30.36], [-2.62, 4.89, 54.52], [-1.41, 2.8, 54.21], [-0.19, 4.9, 52.35], [-2.61, 4.89, 50.63], [-1.4, 2.8, 49.97], [-2.61, 4.89, 48.16], [-1.4, 2.8, 47.5], [-0.19, 4.89, 45.76], [-2.61, 4.89, 44.02], [-1.4, 2.8, 43.35], [-2.61, 4.89, 41.54], [-1.4, 2.8, 40.88], [-0.19, 4.89, 39.14], [-2.61, 4.89, 37.4], [-1.4, 2.8, 36.74], [-2.61, 4.89, 34.92], [-1.4, 2.8, 34.27], [-0.17, 4.89, 32.52], [-2.63, 4.89, 30.72], [-1.4, 2.79, 30.35], [4.64, 0.7, 54.52], [2.22, 4.89, 54.21], [-0.19, 0.71, 52.35], [4.65, 0.7, 50.63], [2.23, 4.89, 49.97], [4.64, 0.7, 48.16], [2.23, 4.9, 47.5], [-0.19, 0.7, 45.76], [4.65, 0.7, 44.02], [2.23, 4.89, 43.35], [4.64, 0.7, 41.54], [2.23, 4.9, 40.88], [-0.19, 0.7, 39.14], [4.65, 0.7, 37.4], [2.23, 4.89, 36.74], [4.64, 0.7, 34.92], [2.22, 4.89, 34.28], [-0.21, 0.69, 32.52], [4.64, 0.71, 30.73], [2.21, 4.91, 30.18]], "largest_force_eV_per_A": 0.022}, "notes_on_the_results": {"warnings": ["In the slab of CaZn₂P₂, the elements' potentials have shifted from the bulk's by amounts that differ by 0.32 eV, and their mean places its edges.", "In r²SCAN's narrower gaps the two crystals' bands overlap, so charge that passes between them may make the offsets too small."]}, "run_times": ["structure search with the learned potential PET-MAD and D3 (108 atoms): 104 s on 16 vCPUs (AMD EPYC).", "r²SCAN+rVV10 potentials and edges of a bulk crystal in our DFT code, 2 runs (3 to 5 atoms): 5 to 6 s each on 16 vCPUs (AMD EPYC).", "HSE06 band edges of a bulk crystal in our DFT code, 2 runs (3 to 5 atoms): 8 s each on 16 vCPUs (AMD EPYC).", "r²SCAN+rVV10 relaxation of a slab in our DFT code, 3 runs (48 to 108 atoms): 23 to 391 s each on 16 vCPUs (AMD EPYC).", "r²SCAN+rVV10 single point of a slab in our DFT code, 3 runs (48 to 108 atoms): 16 to 157 s each on 16 vCPUs (AMD EPYC)."]}